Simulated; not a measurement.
{"film": "amorphous InGaZnO₄ of low density (5.24 g/cm³)", "defect": "an added N₂ molecule", "series": "N₂ molecules in amorphous InGaZnO₄ of low density (5.24 g/cm³), from site to site", "method": "Plane-wave PAW DFT in our DFT code, at the one k-point (¼, ¼, ¼) and at the film's own fixed lattice. r²SCAN found the structures, with the middle of a smooth cutoff at 330 eV in the searches and then at 540 eV. HSE06, DD-PBE0 and HISS are single points at those structures, at 510 eV. DD-PBE0 has 1/ε∞ = 0.307 of exact exchange, by the film's calculated ε∞, and HISS is a double range-separated hybrid. An even number of electrons was relaxed without spin, and then tested for a lower magnetic state in r²SCAN, but not in the hybrids. \"HSE06, relaxed\" is no single point, but has each structure converged again in HSE06. At each charge DFT relaxed starting structures about the site. Where a first round of those gave a form of the wanted sort, with an even number of electrons, a learned potential proposed more. The lowest form of that sort was taken, which needn't be the lowest in the cell. Where hops were searched, it then settled, step by step, into any lower minimum that it reaches with its charge kept, either over less than 0.2 eV or, if that minimum is no hop away, by a way no higher than its lowest hop. The film wasn't annealed about it. Only whole, neutral N₂ was searched. The first starts lay within about 3.5 Å of the chosen O, and were followed wherever they relaxed to. No dispersion correction was added, which would lower a molecule's energy in the film. Its turning and rattling are treated as harmonic vibrations, which is crude in a wide void. A formation energy counts from the free molecule at rest. The edges are from a 2×2×2 mesh through Γ. Electrons that spread over more than a quarter of the atoms are the band's, and give no value. Atoms' charges and spins, lengths and harmonic wavenumbers are r²SCAN's, the last with all but the defect's own atoms held. A free energy adds the ideal gases, those atoms' modes and an O₂'s spin states, less the chosen O's three modes for each O of the film that those atoms include or replace, and no other change in the film's vibrations or edges. To see whether the glass itself had relaxed, each of r²SCAN's forms was undone and relaxed, which can miss a gain. A form one hop away wasn't, and may include one. It's the end of a hop that was recorded, and others may end lower. In, Ga and Zn count as bonded to O, F or N within 2.65, 2.35 and 2.5 Å, and to Cl within 0.35 more. Two anions are bonded within 2.1 Å, or 2.3 with Cl. A metal's count of O leaves out an added O₂. Its bond to O is broken or made if it passes that length by 0.15 Å on both sides. Coordinates are in Å from the middle of the defect's anions, or from the O that has most of a lone hole, as are a form's distances to the chosen site and to other forms. The film's change leaves out any atom that is added or taken out, with its bonds.", "film's_making": "The film is modelled by 8 cubic, periodic and stoichiometric cells of 168 atoms, with no surface and no hydrogen of their own. A learned potential cooled each from a melt, at 10 K/ps from 1,900 to 700 K, in a swollen box that it then released, which left it less dense, with wider voids. r²SCAN relaxed the cells to zero pressure, though a cube keeps a shear stress of about 1 GPa, and aged them: it put a vacancy (neutral, and +2) or a proton at each O, or a hydride beside each metal atom, relaxed, undid that and relaxed again, and kept any form that was over 0.04 eV lower with no O–O or metal–metal bond. A wider search can still find lower ones. A sputtered or ALD film isn't made so, and its structure may differ.", "known_errors": "At 30 sites of ten such defects in three compositions, r²SCAN's search was repeated with up to twice the starts and other random shakes. Of their 55 forms, 51 kept their energy within 0.05 eV. The other four differed by 0.3 to 0.5 eV (20 to 35% of r²SCAN's mean gap), two each way, so a search can miss a lower form. In cells four times as large, relaxed again in r²SCAN at the lower cutoff and with no new search, 55 formation energies moved by 0.13 eV, and 39 levels by 0.12 (root mean squares; both about 9% of that gap). Those of charged added O, of two holes and of two trapped electrons moved by up to 0.5. At the same structures, 16 r²SCAN levels differed in VASP by 0.04 eV, and 47 formation energies by 0.08 (root mean squares; 3 and 6% of that gap).", "lab_check": "No energy or level of this defect in an amorphous film was compared with a measurement, so those and their trends with composition are unchecked.", "cell": {"atoms": "In24 Ga24 Zn24 O96", "side_Å": 13.49, "film's_density_g/cm³": 5.24}, "site": "cell 6, site 101, an O that was chosen beside its cell's widest void", "cell's_gap_eV": {"r²SCAN": 1.4, "HSE06": 2.55, "DD-PBE0": 3.81, "HISS": 3.44, "HSE06, relaxed": 2.63}, "charges": [{"charge": "0", "starting_structures": "27", "it_is": "an N₂ molecule", "bonds": ["N–N at 1.093 Å"], "its_anions": [{"atom": "N", "its_metals_(and_how_many_O_each_has)": "none", "Bader_charge_e": 0.01}, {"atom": "N", "its_metals_(and_how_many_O_each_has)": "none", "Bader_charge_e": -0.03}], "from_the_chosen_site_Å": 3.16, "film's_change": {"furthest_move": "Zn by 0.03 Å"}, "atoms_within_3.5_Å_xyz": "N -0.45 -0.31 0.00; N 0.45 0.31 0.00; O 0.71 -2.17 -2.23; O -2.04 1.48 2.24; Zn 2.22 2.16 1.48", "its_own_atoms'_wavenumbers_cm⁻¹": [2423, 114, 78, 68, 45, 19], "formation_energy_eV": {"r²SCAN": -0.16, "HSE06": 0.0, "DD-PBE0": 0.0, "HISS": -0.02, "HSE06, relaxed": -0.02}, "to_add_for_a_free_energy_eV": {"against": "1 bar of N₂", "100 °C": 0.4}}], "note_on_the_runs": "A run of rough relaxations has up to four, with the time of all and the steps of the longest.", "run_times": ["rough r²SCAN relaxations of a search, in our DFT code, 8 runs (168 to 170 atoms): 67 to 1,228 s each on 4 vCPUs (AMD EPYC, Intel Xeon).", "relaxations with a learned potential, and not DFT (170 atoms): 5 s on one shared H100.", "r²SCAN relaxation and single point, in our DFT code, 2 runs (168 to 170 atoms): 252 to 621 s each on 8 vCPUs (AMD EPYC, Intel Xeon).", "single points in HSE06, DD-PBE0, HISS, with the search for lower states, in our DFT code (170 atoms): 42 s on one H100.", "HSE06 relaxation and single point, in our DFT code (170 atoms): 37 s on one H100.", "r²SCAN force constants by finite differences, in our DFT code, 2 runs (168 to 170 atoms): 214 to 579 s each on 8 vCPUs (AMD EPYC, Intel Xeon).", "the molecule N₂ in each method, with its modes, in our DFT code (2 atoms): 323 s on 8 vCPUs (Intel Xeon).", "rough r²SCAN relaxations of a search, in our DFT code (168 atoms): 49 s on 8 vCPUs (AMD EPYC).", "single points in HSE06, DD-PBE0, HISS, with the search for lower states, in our DFT code (168 atoms): 39 s on one H200.", "HSE06 relaxation and single point, in our DFT code (168 atoms): 30 s on one H200.", "single points in r²SCAN, HSE06, DD-PBE0, HISS, with the search for lower states, in our DFT code (168 atoms): 127 s on one H200.", "single points in HSE06, with the search for lower states, in our DFT code (168 atoms): 37 s on one H200."]}